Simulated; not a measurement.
{"subject": "Segregation of Au to the Σ5 (001) twist boundary of Mo (bcc)", "series": ["Guests at the Σ5 (001) twist boundary of Mo (bcc), in which the guest changes", "Au at the grain boundaries of Mo (bcc), in which the boundary changes", "Au at the Σ5 (001) twist boundary of bcc metals, in which the host changes"], "method": "Plane-wave PAW r²SCAN, at a cutoff of 450 eV, with no spin–orbit coupling, zero-point energy or entropy. The periodic cell has 164 sites and one guest for every 0.99 nm² of the boundary, 10.0 Å from its images. Its size is fixed, and its second boundary, whose atoms are held, is 13.1 Å away. The learned potential PET-MAD proposed forms at the boundary from 29 starts. r²SCAN relaxed 7 of those forms, mostly the likeliest to be lowest. The perfect crystal, in a cell of 128 sites, was searched likewise. The starts had the guest both on sites and in holes, and an atom that it replaces goes to the perfect crystal. The boundary has more symmetry than the whole cell, so some of the forms that were relaxed may be near copies. Only the lowest of any that match is listed. A guest beside a vacancy wasn't tried, and a large one may lie lower there. Relaxations ran to 0.015 eV/Å, looser than the program's default, on 4 k-points with a Gaussian smearing of 0.25 eV. Each energy is a single point on 22 k-points, at a smearing of 0.15 eV, with a search for lower electronic states, extrapolated to no smearing. In those the program solves a few k-points and interpolates to the rest, which isn't its default, and the search's trials take a coarser mesh. The other cells' meshes are about as dense. The other methods are such single points on r²SCAN's lowest structures, scaled to their own volume of Mo: PBEsol (330 eV, lengths × 0.9932) and RPBE (330 eV, lengths × 1.008). Neighbours are an element's atoms up to 1.25 times as far as its nearest. A segregation energy is a form's energy less that of the guest's lowest form in the perfect crystal, so a negative one means that the boundary binds it. Whether the guest would dissolve or precipitate isn't tested.", "known_errors": "In our tests on 14 cases in metals, twice the area moved the lowest segregation energy by 0.04 eV on average (6% of the mean size, and at most 0.20 eV), and the change in the work of separation by 0.05 eV on average (5% of the mean size, and at most 0.39 eV). Harder searches on other potentials found a form over 0.05 eV lower, in the bulk or at the boundary, in none of 40 random cases, and on the faces in 1 of 40.", "lab_check": "This sort missed its lab check, of segregation energies in metals. Differences between guests' enthalpies in one metal were off by 0.43 eV, or 139% of their measured size. The median of three of our higher-energy boundaries stood for a polycrystal. Ours is the lowest site's energy at 0 K, while a measurement is made hot, and averages over many sites.", "clean_boundary": {"method": "r²SCAN", "crystal": "bcc", "sigma": 5, "disorientation_deg": 36.87, "energy_J_m2": 2.285, "excess_volume_A": 0.18, "work_of_separation_J_m2": 4.71, "roomiest_hole_radius_A": 2.09, "roomiest_hole_radius_in_the_bulk_A": 1.76, "repeat_in_coincidence_cells": 1, "found_by": "A search of 1,030 trials on interatomic potentials, ranked by the learned PET-MAD, varied the grains' slide, the boundary's number of atoms and its repeat, at the crystal's composition. r²SCAN relaxed the lowest candidates, and this is the lowest of those that ended soundly, or the simplest that ties with it. Another form lies within 3% of its energy."}, "in_the_perfect_crystal": [{"form": "in place of Mo", "r²SCAN": {"site_without_the_guest": {"neighbours": "14 Mo at a mean 2.91 Å", "Voronoi_volume_A3": 15.6}, "guest_to_neighbours_A": {"Mo": [2.8, 2.8, 2.8, 2.8, 2.8, 2.8, 2.8, 2.8, 3.11, 3.11, 3.11, 3.11, 3.11, 3.11]}, "guest_Voronoi_volume_A3": 16.3, "largest_move_of_the_host_A": 0.07, "guest_Bader_charge_e": -1.15}}], "at_the_boundary": [{"form": "in place of Mo, 1.9 Å from the plane", "r²SCAN": {"site_without_the_guest": {"neighbours": "11 Mo at a mean 2.83 Å", "Voronoi_volume_A3": 15.9}, "guest_to_neighbours_A": {"Mo": [2.58, 2.69, 2.75, 2.77, 2.85, 2.91, 2.93, 2.96, 3.03, 3.08, 3.08, 3.11]}, "guest_Voronoi_volume_A3": 17.0, "largest_move_of_the_host_A": 0.35, "guest_Bader_charge_e": -1.17, "segregation_energy_eV": -1.24}}, {"form": "in place of Mo, on the plane (the roomiest site)", "r²SCAN": {"site_without_the_guest": {"neighbours": "12 Mo at a mean 2.93 Å", "Voronoi_volume_A3": 17.3}, "guest_to_neighbours_A": {"Mo": [2.7, 2.7, 2.86, 2.86, 2.88, 2.88, 2.89, 2.89, 3.02, 3.03, 3.22, 3.23]}, "guest_Voronoi_volume_A3": 17.6, "largest_move_of_the_host_A": 0.23, "guest_Bader_charge_e": -1.05, "segregation_energy_eV": -1.17}}, {"form": "in place of Mo, 0.4 Å from the plane", "r²SCAN": {"site_without_the_guest": {"neighbours": "10 Mo at a mean 2.78 Å", "Voronoi_volume_A3": 15.8}, "guest_to_neighbours_A": {"Mo": [2.58, 2.66, 2.73, 2.75, 2.77, 2.79, 2.9, 2.95, 2.98, 3.01, 3.18]}, "guest_Voronoi_volume_A3": 16.5, "largest_move_of_the_host_A": 0.23, "guest_Bader_charge_e": -1.23, "segregation_energy_eV": -1.16}}, {"form": "in place of Mo, 1.9 Å from the plane (the tightest site)", "r²SCAN": {"site_without_the_guest": {"neighbours": "13 Mo at a mean 2.87 Å", "Voronoi_volume_A3": 15.3}, "guest_to_neighbours_A": {"Mo": [2.74, 2.74, 2.75, 2.75, 2.76, 2.77, 2.78, 2.78, 3.0, 3.01, 3.03, 3.26, 3.27]}, "guest_Voronoi_volume_A3": 16.0, "largest_move_of_the_host_A": 0.21, "guest_Bader_charge_e": -1.21, "segregation_energy_eV": -0.79}}], "lowest_form": {"segregation_energy_eV": {"r²SCAN": -1.24, "PBEsol": -1.13, "RPBE": -1.12}, "agreement": "The methods agree on the sign. In r²SCAN, PBEsol and RPBE the boundary binds the guest. They span 0.12 eV, or 10% of the largest."}, "cohesion": {"method": "The cell is parted at the weakest cut that was found for the clean boundary (others may be as weak) by 13 Å of vacuum, with a dipole correction, and relaxed. The change in the work of separation is the guest's energy on the faces less that in its lowest form at the boundary (Rice and Wang's measure), so a positive one strengthens it and a negative one embrittles it. This is ideal brittle parting, with no plasticity, and it matters only as far as the guest gathers there. r²SCAN relaxed 3 of the potential's forms on the faces.", "lab_check": "This sort passed its lab check, of the sign of a guest's effect on cohesion in metals. Most of those measurements are loose, and the size of the change is unchecked.", "doubts": ["Some of these results are doubtful; see the notes after them."], "with_the_guest_in_its_lowest_form_on_or_just_under_either_face": {"form": "in place of Mo, 0.2 Å beyond the outermost plane of a face", "r²SCAN": {"site_without_the_guest": {"neighbours": "8 Mo at a mean 2.83 Å"}, "guest_off_that_site_A": 0.32, "guest_to_neighbours_A": {"Mo": [2.78, 2.8, 2.8, 2.8, 3.03, 3.06, 3.11, 3.12, 3.24]}, "largest_move_of_the_host_A": 0.16, "guest_Bader_charge_e": -0.95, "change_in_work_function_eV": -0.12, "segregation_energy_eV": -2.54}, "change_in_work_of_separation_eV_per_guest": {"r²SCAN": -1.29, "PBEsol": -1.42, "RPBE": -1.44}, "at_this_coverage": {"r²SCAN": {"J_m2": -0.21, "percent_of_the_clean_work": -4.4}}, "agreement": "The methods agree on the sign. In r²SCAN, PBEsol and RPBE it lowers the work of separation of the boundary. They span 0.15 eV, or 10% of the largest."}, "with_the_guest_left_where_that_cut_finds_it": {"form": "in place of Mo, 0.2 Å beyond the outermost plane of a face", "r²SCAN": {"site_without_the_guest": {"neighbours": "7 Mo at a mean 2.80 Å"}, "guest_to_neighbours_A": {"Mo": [2.78, 2.79, 2.8, 2.8, 3.04, 3.05, 3.07, 3.15, 3.24]}, "largest_move_of_the_host_A": 0.33, "guest_Bader_charge_e": -0.94, "change_in_work_function_eV": -0.11, "segregation_energy_eV": -2.51}, "change_in_work_of_separation_eV_per_guest": {"r²SCAN": -1.27, "PBEsol": -1.4, "RPBE": -1.41}, "at_this_coverage": {"r²SCAN": {"J_m2": -0.2, "percent_of_the_clean_work": -4.4}}, "agreement": "The methods agree on the sign. In r²SCAN, PBEsol and RPBE it lowers the work of this parting, which isn't the easiest. They span 0.14 eV, or 10% of the largest."}, "notes_on_the_results": {"doubts": ["The host's moves on the faces count from a stored cell, which moves by up to 0.5 Å with no guest."]}}, "structure": {"about": "The lowest form at the boundary, relaxed in r²SCAN, in Å, from the guest outwards. The boundary is normal to z.", "cell": [[9.964, 0.0, 0.0], [0.0, 9.964, 0.0], [-1.984, 1.984, 26.197]], "atoms": "Au 0.00 0.00 0.00; Mo 0.82 0.49 2.40; Mo -1.95 -0.97 -1.58; Mo 1.14 -1.96 -1.55; Mo -0.89 2.13 -1.53; Mo 2.13 1.06 -1.57; Mo -0.95 2.30 1.50; Mo -0.77 -2.83 -0.03; Mo 2.84 -0.79 0.18; Mo -2.85 1.05 -0.06; Mo 0.08 0.06 -3.08; Mo -2.22 -0.38 2.11; Mo 1.25 2.85 0.16; Mo 1.31 -2.49 2.02; Mo -0.41 -1.44 3.79; Mo -3.68 -2.09 0.18; Mo 3.33 1.62 2.28; Mo -0.90 -2.93 -3.10; Mo -1.61 -3.38 2.26; Mo -1.48 1.48 3.85; Mo -2.90 1.05 -3.12; Mo 3.08 -0.94 -3.06; Mo 1.10 3.04 -3.06; Mo 2.09 -3.94 -0.07; Mo 2.71 -0.59 3.62; Mo -2.07 4.21 0.19; Mo 4.20 2.11 -0.03; Mo 1.43 2.69 3.62; Mo -3.80 2.59 1.90; Mo 0.15 4.77 1.49; Mo 4.05 -2.68 1.48; Mo -4.87 -0.20 1.47; Mo -2.88 -3.93 -1.53; Mo -1.90 -0.94 -4.67; Mo -3.87 3.03 -1.52; Mo 1.09 -1.94 -4.67; Mo -0.90 2.05 -4.66; Mo 0.09 -4.95 -1.49; Mo 2.08 1.05 -4.66; Mo 4.10 -2.89 -1.49; Mo 5.06 0.01 -1.48; Mo 3.07 4.04 -1.53; Mo -3.90 -1.95 -3.06; Mo 0.61 0.56 5.32; Mo -1.90 4.06 -3.06; Mo 2.09 -3.94 -3.12; Mo 4.09 2.05 -3.10; Mo -3.52 -2.30 3.62; Mo 3.00 4.49 1.87; Mo 0.65 -4.34 3.82; Mo -4.37 0.65 3.83; Mo -2.40 -0.45 5.33; Mo 1.58 -2.42 5.32; Mo -2.25 4.40 3.62; Mo 0.09 0.05 -6.25; Mo 3.53 -3.52 3.82; Mo -0.41 3.55 5.31; Mo -1.44 -3.42 5.29; Mo -4.15 -4.50 2.28; Mo 3.54 1.55 5.30; Mo -2.90 -3.93 -4.66; Mo 0.09 -4.93 -4.65; Mo -3.89 3.04 -4.66; Mo -3.41 2.57 5.31; Mo 4.07 -2.94 -4.65; Mo 5.07 0.05 -4.64; Mo 3.08 4.04 -4.67; Mo 4.57 3.55 3.83; Mo -0.91 -2.93 -6.22; Mo -2.90 1.06 -6.26; Mo 1.09 3.04 -6.21; Mo 3.08 -0.94 -6.21; Mo 4.98 4.97 -0.04; Mo -0.41 -1.44 6.89; Mo 4.58 -1.44 5.31; Mo -1.41 1.55 6.91; Mo 2.59 -0.44 6.85; Mo 2.59 4.53 5.32; Mo 1.58 2.55 6.84; Mo -3.89 -1.94 -6.20; Mo -1.90 4.04 -6.21; Mo 2.08 -3.92 -6.26; Mo 4.07 2.05 -6.22; Mo 5.07 -4.93 -3.11; Mo -3.41 -2.43 6.84; Mo -1.90 -0.90 -7.81; Mo 1.09 -1.94 -7.80; Mo -0.91 2.01 -7.81; Mo 2.06 1.05 -7.79; Mo -4.36 -4.43 5.30; Mo -4.39 0.56 6.89; Mo 0.59 -4.42 6.89; Mo 3.58 -3.44 6.89; Mo 0.59 0.55 8.45; Mo -2.39 4.55 6.85; Mo -2.40 -0.45 8.46; Mo 1.59 -2.43 8.45; Mo -0.41 3.54 8.45; Mo -2.92 -3.93 -7.79; Mo -1.40 -3.43 8.44; Mo 0.11 -4.93 -7.79; Mo -3.90 3.04 -7.80; Mo 4.07 -2.97 -7.81; Mo 3.57 1.55 8.44; Mo 5.09 0.05 -7.79; Mo 3.08 4.08 -7.81; Mo -5.39 3.55 6.90; Mo 5.07 -4.94 -6.26; Mo -3.40 2.55 8.45; Mo 0.24 -0.10 -9.48; Mo -1.01 -3.00 -9.28; Mo 1.08 3.04 -9.26; Mo 3.18 -0.87 -9.28; Mo 2.59 4.54 8.46; Mo -3.05 1.20 -9.47; Mo -5.39 -1.44 8.45; Mo -0.40 -1.44 10.05; Mo -3.90 -1.94 -9.26; Mo -1.41 1.55 10.05; Mo 3.97 1.98 -9.28; Mo -1.80 4.11 -9.28; Mo 2.58 -0.44 10.00; Mo 1.93 -3.78 -9.47; Mo 1.59 2.55 9.99; Mo -3.40 -2.44 9.99; Mo -4.39 0.55 10.01; Mo -0.85 1.80 -10.81; Mo -1.97 -0.70 -10.81; Mo -4.39 5.54 8.45; Mo 3.57 -3.43 10.05; Mo -2.40 4.54 10.00; Mo 0.59 5.53 10.01; Mo 2.00 1.47 -11.20; Mo 0.55 0.54 11.60; Mo -2.36 -0.44 11.60; Mo -0.17 -2.49 -11.59; Mo 2.33 -1.38 -11.59; Mo -5.38 3.54 10.05; Mo 1.59 -2.44 11.59; Mo 5.22 -5.08 -9.48; Mo 4.13 -3.18 -10.81; Mo -2.98 -3.51 -11.20; Mo -0.40 3.52 11.58; Mo -1.40 -3.42 11.58; Mo 3.58 1.57 11.58; Mo 5.14 -0.37 -11.20; Mo -3.39 2.54 11.59; Mo 0.16 -5.35 -11.20; Mo -2.65 3.60 -11.59; Mo 3.01 -5.68 -10.81; Mo 2.62 4.54 11.60; Mo 4.82 2.49 -11.59; Mo -5.38 -1.47 11.58; Mo 0.43 -0.29 -12.93; Mo 2.65 -0.34 13.07; Mo 1.59 2.54 13.05; Mo -3.25 1.40 -12.93; Mo 1.73 -3.58 -12.93; Mo -4.43 5.53 11.60; Mo -3.39 -2.44 13.05; Mo -4.45 0.44 13.07; Mo -2.33 4.64 13.07; Mo 0.53 5.43 13.07; Mo 5.41 -5.27 -12.93"}, "run_times": ["relaxations with the learned potential PET-MAD, which propose the guest's sites, 3 runs (128 to 164 atoms): 91 to 248 s each on 16 vCPUs (AMD EPYC, Intel Xeon).", "r²SCAN relaxation, 4 runs (128 to 129 atoms): 177 to 684 s each on 8 vCPUs (AMD EPYC, Intel Xeon).", "r²SCAN single point, with a search for lower electronic states, in the DFT code, 9 runs (128 to 164 atoms): 340 to 3,443 s each on 16 vCPUs (AMD EPYC, Intel Xeon).", "PBEsol stresses of the perfect crystal, for its lattice, in the DFT code (1 atoms): 5 s on 16 vCPUs (AMD EPYC).", "PBEsol single point, with a search for lower electronic states, in the DFT code, 3 runs (128 to 164 atoms): 34 to 47 s each on one H100.", "PBEsol single point, with a search for lower electronic states, in the DFT code, 3 runs (128 to 164 atoms): 21 to 36 s each on one H200.", "RPBE stresses of the perfect crystal, for its lattice, in the DFT code (1 atoms): 4 s on 16 vCPUs (AMD EPYC).", "RPBE single point, with a search for lower electronic states, in the DFT code, 4 runs (128 to 164 atoms): 17 to 42 s each on one H100.", "r²SCAN relaxation, 14 runs (164 atoms): 298 to 1,920 s each on 16 vCPUs (AMD EPYC, AMD EPYC 9755, Intel Xeon).", "r²SCAN single point, with a search for lower electronic states, in the DFT code (164 atoms): 962 s on 32 vCPUs (Intel Xeon).", "PBEsol single point, with a search for lower electronic states, in the DFT code (164 atoms): 813 s on 16 vCPUs (Intel Xeon).", "RPBE single point, with a search for lower electronic states, in the DFT code (164 atoms): 856 s on 16 vCPUs (Intel Xeon).", "RPBE single point, with a search for lower electronic states, in the DFT code, 2 runs (164 atoms): 23 to 36 s each on one H200.", "r²SCAN relaxation (164 atoms): 37 s on one H200.", "r²SCAN single point, with a search for lower electronic states, in the DFT code (164 atoms): 82 s on one H200.", "r²SCAN single point, with a search for lower electronic states, in the DFT code, 2 runs (164 atoms): 88 to 89 s each on one H100."]}